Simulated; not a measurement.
{"film": "amorphous In–Ga–Sn oxide (In:Ga:Sn = 4:1:1)", "defect": "an oxygen vacancy", "series": "Oxygen vacancies in amorphous In–Ga–Sn oxide (In:Ga:Sn = 4:1:1), from site to site", "method": "Plane-wave PAW DFT in our DFT code, at the one k-point (¼, ¼, ¼) and at the film's own fixed lattice. r²SCAN found the structures, with the middle of a smooth cutoff at 330 eV in the searches and then at 540 eV. HSE06, DD-PBE0 and HISS are single points at those structures, at 510 eV. DD-PBE0 has 1/ε∞ = 0.254 of exact exchange, by the film's calculated ε∞, and HISS is a double range-separated hybrid. An even number of electrons was relaxed without spin, and then tested for a lower magnetic state in r²SCAN, but in the hybrids only at saddles with a narrow gap. \"HSE06, relaxed\" is no single point, but has each structure converged again in HSE06. At each charge DFT relaxed starting structures about the site, and for a full shell that stayed there a learned potential proposed more. The lowest form at the site was taken, which needn't be the lowest in the cell. Where hops were searched, it then settled, step by step, into any lower minimum that it reaches with its electrons kept, either over less than 0.2 eV or, if that minimum is no hop away, by a way no higher than its lowest hop. Values are for the settled form unless they say otherwise. A vacancy lies at that O site of the perfect film which is left over when all O are matched to those by the least movement, so it can move while trapped electrons stay on some of the same metals. An ionised one often settles at another site, and its main level then includes that move. Annealing, which wasn't done, would let an ionised one find lower sites and the glass close up further about it, and so raise its levels. Where no other start held two electrons, some moved metals or an O by 1 to 3 Å to make room for them, and how fast such a form arises is unknown. A hop moves an O or H by over 1.5 Å to another site, or changes what an H is bonded to. It keeps any trapped electrons at every minimum and saddle on its way, and in r²SCAN has a barrier back of at least 0.15 eV. Its barrier is r²SCAN's highest saddle over the start, with no zero-point energy or correction for images. Where it has several, those within 0.1 eV of that one were tested too, and some lower ones, as where its prefactor is large. Its rate adds the waiting time over any of them that lengthens the wait by a quarter or more in some method. An untested one may still be the slowest. A rate is along that one way, and counts no time in any minimum but the start. A hop's end may fall further. A single hop may be undone, so these aren't the activation energies of diffusion. Climbing-image nudged elastic bands (NEBs) ran towards the likeliest neighbouring minima. A saddle was sought at each hump, and any that converged was relaxed down both sides, until saddles, or NEBs with no hump, joined the two ends, or a few rounds had run. The lowest hops found are given, with each sort of end in turn. Rates are from harmonic transition-state theory with quantum modes and no thermal expansion, times Skodje and Truhlar's tunnelling factor for a parabolic barrier. A prefactor is one saddle's rate divided by exp(−barrier/kT), so it includes the zero-point energy, which the barrier leaves out. Every method's rate has r²SCAN's prefactor, in which any other mode within 15 cm⁻¹ of zero counts as 15. The modes are the whole cell's, at the lower cutoff. Structures and charges are r²SCAN's. A metal counts as bonded to O and to H within 2.65 and 2.45 Å for In, 2.35 and 2.2 Å for Ga and 2.6 and 2.35 Å for Sn. A bond to O is broken or made if it passes that by 0.15 Å on both sides. Coordinates are in Å from the O, the vacant site, the H or the middle of two H.", "film's_making": "The film is modelled by 6 cubic and periodic cells of 155 atoms, with no surface and no hydrogen of their own. They're fully oxidised (In at +3, Ga at +3, Sn at +4), so no cation dopes them, and they have no carriers. A learned potential cooled each from a melt, at 30 K/ps from 1,900 to 700 K, at no pressure. Its cations began mixed at random, and cells so small can't show whether they would separate. r²SCAN relaxed the cells to zero pressure, though a cube keeps a shear stress, mostly of 1 to 2 GPa, and aged them: it put a vacancy (neutral, and +2) or a proton at each O, or a hydride beside each metal atom, relaxed, undid that and relaxed again, and kept forms that were over 0.04 eV lower with no O–O or metal–metal bond. A wider search can still find lower ones. A sputtered or ALD film isn't made so, and its structure may differ.", "known_errors": "A random sample of defects was repeated, across some tens of amorphous oxides of In or Sn with various other cations. At the same structures, 55 r²SCAN barriers differed in VASP by 0.04 eV (root mean square; 5% of their mean). Against the RPA at the same structures, 227 barriers differed by 14% of their mean in r²SCAN, 8% in HSE06, 7% in DD-PBE0 and 18% in HISS (root mean squares). On average r²SCAN's were 7% lower, and HISS's 7% higher. The following tests are of the same methods in amorphous In–Ga–Zn oxides, and not in this film. At 34 sites r²SCAN's search was repeated with twice the effort and another seed. Of their 50 lowest barriers, 37 stayed within 0.05 eV. The rest moved by a median of 24%, and three several-fold, mostly as the defect began in another form. At the full cutoff and with opposite finite differences, 12 hops' r²SCAN prefactors moved by 0.08 of a decade (root mean square; 20%), but the harmonic approximation itself wasn't tested. Converged again in cells eight times as large, in r²SCAN at the lower cutoff, 61 barriers moved by 0.10 eV (root mean square; 12% of their mean), and most where the defect rearranges the film widely. Nine more had saddles whose filled level lay over r²SCAN's conduction edge or within 0.3 eV of it, and at least four of those ionised. Even with their electrons kept at the defect, the nine fell by 25% on average (17% in HSE06 at those structures), and two by over 75%. ", "lab_check": "Nothing that this method gives for defects in this film has been checked against measurements. Against six measured amorphous oxides with Sn or Mg, HSE06's gaps were on average 31% too narrow, and HISS's and DD-PBE0's 12 and 15% off (root mean squares). What follows is of the same method in oxides of In, Ga and Zn alone. We found no measured barrier or rate that is known to be this defect's, so these values are unchecked. Models of films' anneals and transistors' drift that were built on like calculations have missed their tests against measurements.", "cell": {"atoms": "In40 Ga10 Sn10 O95", "side_Å": 12.74, "film's_density_g/cm³": 6.61}, "site": "cell 2, site 97 (In2Ga), an O that was chosen at random, apart from its cell's others", "charges": [{"charge": "+2", "start": {"vacant_O_site_in_the_perfect_film,_which_isn't_the_chosen_one": {"its_metals_(and_how_many_O_each_has)": "In at 2.02 Å (4 O), In at 2.12 Å (6 O), In at 2.29 Å (5 O)", "Bader_charge_e": -1.27, "electron's_potential_energy_over_the_mean_at_O_eV": 0.69}}, "search": "23 relaxations at neighbouring places, 45 NEBs and 51 saddles", "hops": [{"hop": "the vacancy moves", "saddles_on_the_way": 2, "film's_change": {"furthest_move": "O by 2.40 Å", "move_over_0.5_Å": "6 O and 2 In", "bonds_broken": "4 In–O and 1 Sn–O", "bonds_made": "3 In–O"}, "saddle": {"its_unstable_mode_moves_most": "O", "moving_O's_metals": "Ga at 1.81 Å (5 O), In at 2.02 Å (5 O)", "atoms_within_3.5_Å_of_the_moving_O_xyz": "O 0.00 0.00 0.00; Ga -0.23 -0.36 -1.76; In 1.70 -0.75 0.78; O 1.06 0.63 2.29; O -0.98 1.49 -1.92; Sn 0.52 2.35 1.34; O -1.49 1.87 1.37; O -2.00 -1.08 -1.90; O 0.23 -2.34 -1.81; In -2.49 1.68 -0.54; O 2.89 -0.37 -1.07; In -2.66 -1.70 0.09; In -1.40 0.31 2.86; O 1.39 -2.72 1.17; O 0.89 0.02 -3.17; O -2.12 -1.50 2.12", "imaginary_wavenumber_cm⁻¹": 123}, "end": {"metals_about_the_emptied_site": "In2GaSn"}, "end_over_the_start_eV": {"r²SCAN": 0.58, "HSE06": 0.55, "DD-PBE0": 0.55, "HISS": 0.56, "HSE06, relaxed": 0.53}, "barrier_eV": {"r²SCAN": 1.31, "HSE06": 1.35, "DD-PBE0": 1.35, "HISS": 1.44, "HSE06, relaxed": 1.33}, "barrier's_range_across_methods": {"eV": 0.14, "percent_of_their_mean": 10}, "zero-point_change_eV": -0.02, "rates": {"100 °C": {"prefactor_THz": 220.0, "log10_of_the_rate_per_second": {"r²SCAN": -3.3, "HSE06": -3.9, "DD-PBE0": -3.9, "HISS": -5.1, "HSE06, relaxed": -3.6}, "range_in_decades": 1.8}, "250 °C": {"prefactor_THz": 230.0, "log10_of_the_rate_per_second": {"r²SCAN": 1.8, "HSE06": 1.4, "DD-PBE0": 1.4, "HISS": 0.5, "HSE06, relaxed": 1.5}, "range_in_decades": 1.3}, "400 °C": {"prefactor_THz": 230.0, "log10_of_the_rate_per_second": {"r²SCAN": 4.6, "HSE06": 4.3, "DD-PBE0": 4.3, "HISS": 3.6, "HSE06, relaxed": 4.4}, "range_in_decades": 1.0}}}, {"hop": "the vacancy moves", "saddles_on_the_way": 2, "film's_change": {"furthest_move": "O by 2.62 Å", "move_over_0.5_Å": "4 O, 2 In and 1 Ga", "bonds_broken": "5 In–O, 2 Ga–O and 2 Sn–O", "bonds_made": "5 In–O and 1 Ga–O"}, "saddle": {"its_unstable_mode_moves_most": "O", "moving_O's_metals": "Ga at 2.04 Å (6 O), In at 2.12 Å (6 O), In at 2.28 Å (5 O)", "atoms_within_3.5_Å_of_the_moving_O_xyz": "O 0.00 0.00 0.00; Ga 0.73 -0.01 -1.90; In -1.49 -1.48 -0.23; In -0.11 0.25 2.26; O 2.23 1.15 -0.83; O -1.13 -1.52 1.86; O -0.97 -0.82 -2.42; In 2.74 -0.60 0.22; O 0.05 1.74 -2.22; O 2.09 0.68 1.80; In -1.77 1.79 -1.38; O -2.87 0.45 -0.32; O 1.22 -2.05 -1.85; Sn 1.91 2.43 0.72", "imaginary_wavenumber_cm⁻¹": 73}, "end": {"metals_about_the_emptied_site": "In2Sn"}, "end_over_the_start_eV": {"r²SCAN": 0.99, "HSE06": 0.84, "DD-PBE0": 0.83, "HISS": 0.67, "HSE06, relaxed": 0.82}, "barrier_eV": {"r²SCAN": 1.41, "HSE06": 1.45, "DD-PBE0": 1.45, "HISS": 1.55, "HSE06, relaxed": 1.43}, "barrier's_range_across_methods": {"eV": 0.14, "percent_of_their_mean": 10}, "zero-point_change_eV": -0.03, "rates": {"100 °C": {"prefactor_THz": 440.0, "log10_of_the_rate_per_second": {"r²SCAN": -4.4, "HSE06": -4.9, "DD-PBE0": -5.0, "HISS": -6.2, "HSE06, relaxed": -4.7}, "range_in_decades": 1.9}, "250 °C": {"prefactor_THz": 460.0, "log10_of_the_rate_per_second": {"r²SCAN": 1.1, "HSE06": 0.7, "DD-PBE0": 0.7, "HISS": -0.2, "HSE06, relaxed": 0.8}, "range_in_decades": 1.3}, "400 °C": {"prefactor_THz": 460.0, "log10_of_the_rate_per_second": {"r²SCAN": 4.1, "HSE06": 3.8, "DD-PBE0": 3.8, "HISS": 3.1, "HSE06, relaxed": 3.9}, "range_in_decades": 1.0}}}, {"hop": "the vacancy moves", "saddles_on_the_way": 1, "film's_change": {"furthest_move": "O by 2.26 Å", "move_over_0.5_Å": "5 O, 1 In and 1 Ga", "bonds_broken": "5 In–O, 1 Ga–O and 1 Sn–O", "bonds_made": "5 In–O, 2 Ga–O and 1 Sn–O"}, "saddle": {"its_unstable_mode_moves_most": "O", "moving_O's_metals": "In at 2.09 Å (5 O), In at 2.13 Å (5 O), In at 2.57 Å (6 O), In at 2.60 Å (6 O)", "atoms_within_3.5_Å_of_the_moving_O_xyz": "O 0.00 0.00 0.00; In -1.94 -0.47 -0.60; In 1.14 -1.54 0.94; In 2.09 0.99 -1.12; In 0.97 1.62 1.78; O 2.46 0.04 0.85; O 1.27 2.59 -0.04; O -0.49 -1.53 2.45; O 0.72 0.91 -2.72; O -1.04 1.69 2.31; O -3.00 0.68 0.80; O -1.52 -1.68 -2.27; O 0.39 -3.20 -0.03; In -2.03 -0.13 2.66; O -2.51 -2.27 0.41; In -2.10 2.66 0.81", "imaginary_wavenumber_cm⁻¹": 34}, "end": {"metals_about_the_emptied_site": "In3"}, "end_over_the_start_eV": {"r²SCAN": 0.38, "HSE06": 0.48, "DD-PBE0": 0.49, "HISS": 0.68, "HSE06, relaxed": 0.49}, "barrier_eV": {"r²SCAN": 1.53, "HSE06": 1.74, "DD-PBE0": 1.76, "HISS": 2.17, "HSE06, relaxed": 1.75}, "barrier's_range_across_methods": {"eV": 0.64, "percent_of_their_mean": 36}, "zero-point_change_eV": -0.1, "rates": {"100 °C": {"prefactor_THz": 980.0, "log10_of_the_rate_per_second": {"r²SCAN": -5.7, "HSE06": -8.5, "DD-PBE0": -8.8, "HISS": -14.4, "HSE06, relaxed": -8.6}, "range_in_decades": 8.6}, "250 °C": {"prefactor_THz": 680.0, "log10_of_the_rate_per_second": {"r²SCAN": 0.0, "HSE06": -1.9, "DD-PBE0": -2.1, "HISS": -6.1, "HSE06, relaxed": -2.0}, "range_in_decades": 6.2}, "400 °C": {"prefactor_THz": 580.0, "log10_of_the_rate_per_second": {"r²SCAN": 3.3, "HSE06": 1.7, "DD-PBE0": 1.6, "HISS": -1.5, "HSE06, relaxed": 1.7}, "range_in_decades": 4.8}}}]}, {"charge": "0", "start": {"vacant_O_site_in_the_perfect_film": {"its_metals_(and_how_many_O_each_has)": "Ga at 1.85 Å (4 O), In at 2.08 Å (5 O), In at 2.15 Å (6 O)", "Bader_charge_e": -1.28, "electron's_potential_energy_over_the_mean_at_O_eV": -0.05}, "trapped_electrons": {"of_the_highest_filled_level": "In with 4 O has 20% (and gains 0.58 e), Ga with 3 O has 18% (and gains 0.55 e)", "closest_of_those_metals": "In–Ga at 2.89 Å, against 3.36 in the perfect film"}}, "search": "13 relaxations at neighbouring places, 15 NEBs and 16 saddles", "ionising": "It can give electrons to the conduction band.", "hops": "None with a converged saddle and its electrons trapped all the way was found within about 3.5 eV, which doesn't show that there is none.", "notes": ["The search went on past any minimum in which its electrons stayed on the same two metals, or in the same lone pair of a Sn, Sb or Ge, and counted that as its own site."]}], "note_on_the_runs": "A run of rough relaxations has up to four, with the time of all and the steps of the longest.", "run_times": ["rough r²SCAN relaxations of a search, in our DFT code, 10 runs (154 atoms): 401 to 1,363 s each on 4 vCPUs (AMD EPYC, Intel Xeon).", "rough r²SCAN bands, with their saddles and descents, in our DFT code, 60 runs (154 atoms): 237 to 12,105 s each on 4 vCPUs (AMD EPYC, Intel Xeon).", "r²SCAN saddle search and single point, in our DFT code, 3 runs (154 atoms): 257 to 505 s each on 8 vCPUs (AMD EPYC, Intel Xeon).", "single points in HSE06, DD-PBE0, HISS, with the search for lower states, in our DFT code, 6 runs (154 atoms): 38 to 56 s each on one H100.", "HSE06 saddle search and single point, in our DFT code, 3 runs (154 atoms): 30 to 37 s each on one H100.", "r²SCAN relaxation and single point, in our DFT code, 3 runs (154 atoms): 215 to 535 s each on 8 vCPUs (AMD EPYC, Intel Xeon).", "HSE06 relaxation and single point, in our DFT code, 3 runs (154 atoms): 27 to 36 s each on one H100.", "the whole cell's rough r²SCAN force constants, by finite differences, in our DFT code, 4 runs (154 atoms): 159 to 202 s each on one H100."]}